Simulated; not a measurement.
{"formula": "KLi2Ga2Ge2", "space_group": "R-3m", "property": "orbital make-up of the electronic states", "method": {"name": "r²SCAN, with Löwdin's projections of the states", "program": "our DFT code", "known_error": "In our tests on 61 crystals, our DFT code and VASP agreed within 0.05 eV on a centre and 1 point on a share nine times in ten, but another choice of orbitals often changes a share by 10 to 60% of itself, and typically moves a centre by 0.1 eV, or by 0.3 for an early metal's d and 0.7 for a metal's p."}, "notes": ["Our DFT code projects the states on free atoms' orbitals, made orthogonal by Löwdin's method, and our own script averages over energy, so counts and shares are approximate.", "A shell's centre is the mean energy of the middle 80% of its filled states, over all its element's atoms, and its marks are the means around their 10% and 90% points. Its count includes its share of the bonds, so a formally empty shell has one too.", "Energies are from the Fermi level, and states are counted down to −17 eV. A shell may have gaps between its marks, so its centre is a mean and needn't be a level. Weight in a distant band can pull a mark far out, and the centre too.", "Densities of states are of both spins, and are converged to about 5%, except beside narrow peaks and in dips. Those at the Fermi level are averaged over about 0.1 eV, so beside a steep edge they take in its tail.", "The empty d shell of K isn't projected on, though those of Ca, Sr and Ba are. So the other atoms' figures take in part of that weight, and can read up to about a fifth higher than they would beside one of those three.", "The rest of the states lies in shells that aren't named, such as most elements' outer s, or in no orbital, as between the atoms. Most metals' empty p shells aren't projected on, so their neighbours' counts and shares take in part of that weight."], "structure": {"cell": {"a": 4.243, "c": 27.686}, "sites": [["K", "3a", 0, 0, 0], ["Li", "6c", 0, 0, 0.1465], ["Ga", "6c", 0, 0, 0.447], ["Ge", "6c", 0, 0, 0.2456]], "relaxed_in": "r²SCAN", "starting_structure": "a guess, made by putting other elements into another crystal's structure, and relaxing or resizing it with learned potentials"}, "values": {"filled_shells": {"K 3p": {"electrons_per_atom": 6.0, "centre_eV": -14.92, "lower_mark_eV": -15.0, "upper_mark_eV": -14.9}, "Ga 4s": {"electrons_per_atom": 1.1, "centre_eV": -6.98, "lower_mark_eV": -10.1, "upper_mark_eV": -3.3}, "Ga 4p": {"electrons_per_atom": 2.4, "centre_eV": -3.59, "lower_mark_eV": -9.0, "upper_mark_eV": -1.0}, "Ge 4s": {"electrons_per_atom": 1.4, "centre_eV": -8.35, "lower_mark_eV": -10.3, "upper_mark_eV": -3.4}, "Ge 4p": {"electrons_per_atom": 3.2, "centre_eV": -2.56, "lower_mark_eV": -6.5, "upper_mark_eV": -0.8}}, "states_at_the_fermi_level_per_eV_per_atom": 0.17, "mean_states_per_eV_per_atom_in_ranges_from_the_fermi_level": {"−1.5 to 0 eV": 0.25, "−0.3 to 0 eV": 0.21, "0 to 0.3 eV": 0.14, "0 to 1.5 eV": 0.15}, "shares_at_the_fermi_level_percent": {"Ge 4p": 59, "Ga 4p": 28, "Ge 4s": 3, "Ga 4s": 2, "the rest": 7}, "states_at_the_fermi_level_per_eV_per_atom_of_its_element": {"Ga 4s": 0.013, "Ga 4p": 0.17, "Ge 4s": 0.017, "Ge 4p": 0.36}}, "ground_state": {"method": "r²SCAN", "program": "our DFT code", "energy_above_hull_meV_per_atom": 2, "magnetic_order": "none"}, "notes_on_the_results": {"notes": ["Within 1.5 eV of the Fermi level the density of states, per eV and atom and averaged over about 0.1 eV, is highest (0.72) at the lower end of that range. Within 1.5 eV of the Fermi level it is lowest (0.084) at +1.00 eV."]}, "run_times": {"this_property": ["Our DFT code, r²SCAN single point with density of states (7 atoms, 10×10×10 k-mesh, 18×18×18 k-mesh for the density of states): 24 s on 16 vCPUs (Intel Xeon)."]}}